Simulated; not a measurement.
{"formula": "Sr2PtBr", "space_group": "P2_1/m", "property": "orbital make-up of the electronic states", "method": {"name": "r²SCAN+rVV10, with Löwdin's projections of the states", "program": "our DFT code", "known_error": "In our tests on 61 crystals, our DFT code and VASP agreed within 0.05 eV on a centre and 1 point on a share nine times in ten, but another choice of orbitals often changes a share by 10 to 60% of itself, and typically moves a centre by 0.1 eV, or by 0.3 for an early metal's d and 0.7 for a metal's p."}, "notes": ["Our DFT code projects the states on free atoms' orbitals, made orthogonal by Löwdin's method, and our own script averages over energy, so counts and shares are approximate.", "A shell's centre is the mean energy of the middle 80% of its filled states, over all its element's atoms, and its marks are the means around their 10% and 90% points. Its count includes its share of the bonds, so a formally empty shell has one too.", "Energies are from the Fermi level, and states are counted down to −12 eV, or −17 for Br 4p. A shell may have gaps between its marks, so its centre is a mean and needn't be a level. Weight in a distant band can pull a mark far out, and the centre too.", "Densities of states are of both spins, and are converged to about 5%, except beside narrow peaks and in dips. Those at the Fermi level are averaged over about 0.1 eV, so beside a steep edge they take in its tail.", "The rest of the states lies in shells that aren't named, such as most elements' outer s, or in no orbital, as between the atoms. Most metals' empty p shells aren't projected on, so their neighbours' counts and shares take in part of that weight.", "The empty d shell of Sr is projected on for the shares, and not for the counts.", "The d shell of Sr is wide enough to take in part of the neighbours' states, so its weight at the Fermi level can be too high.", "These states are calculated without spin–orbit coupling, which would split Br 4p and Pt 5d."], "values": {"filled_shells": {"Pt 5d": {"electrons_per_atom": 9.5, "centre_eV": -3.02, "lower_mark_eV": -4.0, "upper_mark_eV": -2.0}, "Br 4p": {"electrons_per_atom": 5.7, "centre_eV": -6.01, "lower_mark_eV": -6.7, "upper_mark_eV": -5.3}}, "states_at_the_fermi_level_per_eV_per_atom": 0.38, "mean_states_per_eV_per_atom_in_ranges_from_the_fermi_level": {"−1.5 to 0 eV": 0.17, "−0.3 to 0 eV": 0.26, "0 to 0.3 eV": 0.45, "0 to 1.5 eV": 0.58}, "shares_at_the_fermi_level_percent": {"Sr 4d": 56, "Pt 5d": 6, "Br 4p": 3, "the rest": 35}, "states_at_the_fermi_level_per_eV_per_atom_of_its_element": {"Sr 4d": 0.43, "Pt 5d": 0.091, "Br 4p": 0.043}}, "structure": {"cell": {"a": 6.151, "b": 4.44, "c": 8.826, "beta": 100.86}, "sites": [["Sr", "2e", 0.1755, 0.25, 0.1432], ["Sr", "2e", 0.2997, 0.25, 0.7176], ["Pt", "2e", 0.6484, 0.25, 0.0437], ["Br", "2e", 0.7654, 0.25, 0.5681]], "relaxed_in": "r²SCAN+rVV10", "starting_structure": "a guess, made by putting other elements into another crystal's structure, and relaxing or resizing it with learned potentials"}, "ground_state": {"method": "r²SCAN+rVV10", "program": "our DFT code", "energy_above_hull_meV_per_atom": 7, "magnetic_order": "none"}, "notes_on_the_results": {"notes": ["Within 1.5 eV of the Fermi level the density of states, per eV and atom and averaged over about 0.1 eV, is highest (1.05) at the upper end of that range. Unaveraged, it is under 0.002, as in a gap or a very light band, from about −1.49 to −1.19 eV."]}, "run_times": {"this_property": ["Our DFT code, r²SCAN+rVV10 single point with density of states, 2 runs (8 atoms, 192 k-points, 1,320-point k-mesh for the density of states): 38 to 51 s each on 16 vCPUs (Intel Xeon).", "Of these, the runs added for the analysis of the shells (methods run: r²SCAN+rVV10) used 10 vCPU-minutes.", "Of these, the runs added for the analysis of the Fermi level (methods run: r²SCAN+rVV10) used 14 vCPU-minutes.", "A calculation may also rest on runs that weren't added for it."]}}